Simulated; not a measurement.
{"series": "Pairs of N on a site of O with a defect on a site of In in bixbyite In2O3, at the charge 0", "what_changes": "the partner", "about": "These values are gathered from the members' own records, and the series may have further members that aren't given here. A pair of members is compared in the methods that have both. The methods disagree on it if two put it in opposite orders, each by more than any stated margin, and it's otherwise too close to tell if one is within that margin. Signs are counted likewise. A percentage is null where the mean size is within the margin. Agreement between methods doesn't show that they're right.", "quantities": [{"quantity": "the relaxation volume, in Å³", "methods_and_checks": ["Plane-wave PAW DFT, from supercells' stresses, with each method on its own lattice. Against measurements, and as a share of their mean size, HSE06 missed the volumes of 12 dopants in Si, Ge, GaAs and diamond by 20% on average, the pressure shifts of 16 levels in Si, Ge, GaAs and InP by 19%, and the traceless dipoles of 6 defects in Si and diamond by 26%, with every clear sign right. Most of those levels' shifts are largely the band's own. No other host was checked, and so no oxide or nitride."], "members": [{"member": "Al on a site of In", "HSE06": -9.4, "DD-r²SCAN": -9.0, "r²SCAN": -9.6}, {"member": "Ga on a site of In", "HSE06": -5.7, "DD-r²SCAN": -5.6, "r²SCAN": -6.0}, {"member": "Ge on a site of In", "HSE06": -8.9, "DD-r²SCAN": -8.8, "r²SCAN": -8.7}, {"member": "Hf on a site of In", "HSE06": 0.6, "DD-r²SCAN": 0.8, "r²SCAN": 0.3}, {"member": "Sn on a site of In", "HSE06": -0.3, "DD-r²SCAN": -0.3, "r²SCAN": -0.2}, {"member": "Ti on a site of In", "HSE06": -6.6, "DD-r²SCAN": -6.1, "r²SCAN": -6.4}, {"member": "Zr on a site of In", "HSE06": 1.0, "DD-r²SCAN": 1.5, "r²SCAN": 1.1}, {"member": "a vacancy of In", "HSE06": 3.2, "DD-r²SCAN": 2.6, "r²SCAN": 2.2}], "agreement": {"margin": 0.7, "all methods": {"on_each_member's_sign": {"agree": 6, "disagree": 0, "too_close_to_tell": 2}, "on_each_pair's_order": {"agree": 24, "disagree": 0, "too_close_to_tell": 4}}, "DD-r²SCAN against HSE06": {"on_each_member's_sign": {"agree": 6, "disagree": 0, "too_close_to_tell": 2}, "on_each_pair's_order": {"agree": 25, "disagree": 0, "too_close_to_tell": 3}, "mean_difference": 0.15, "mean_absolute_difference_as_percent_of_the_mean_size": 6.7, "mean_absolute_difference_in_changes_between_members_as_percent_of_their_mean_size": 6.8}, "r²SCAN against HSE06": {"on_each_member's_sign": {"agree": 6, "disagree": 0, "too_close_to_tell": 2}, "on_each_pair's_order": {"agree": 24, "disagree": 0, "too_close_to_tell": 4}, "mean_difference": -0.15, "mean_absolute_difference_as_percent_of_the_mean_size": 6.7, "mean_absolute_difference_in_changes_between_members_as_percent_of_their_mean_size": 7.5}}}]}